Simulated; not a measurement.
{"formula": "RbAsPo2", "space_group": "R-3m", "property": "band gap", "method": {"name": "HSE06, without phonons or spin–orbit coupling, but for the values that name the coupling", "program": "dft", "known_error": "In our tests on 27 semiconductors to which it gave under 1 eV, HSE06 missed the measured gap by 0.2 eV on average."}, "notes": ["HSE06's band edges were sought on its k-mesh, at points where the ground state's bands lie at or near their edges, and where its own levels pointed to a narrower gap. So a place that symmetry doesn't fix is usually taken from those bands, and is only rough.", "The change that spin–orbit coupling makes to the gap is from HSE06 made self-consistent with it.", "The gap with the coupling is the one to compare with measurement.", "In our tests on 16 gaps under 4 eV, HSE06 with the coupling was 0.2 eV narrower than measured on average, and it can be 1 eV narrower in an ionic crystal.", "Coordinates of k are in the reciprocal axes of the conventional cell.", "The remaining notes are on the crystal's structure and ground state.", "Nearly all the compounds of Po from which the hull is built are copies of like elements' compounds, so a missing competing phase is likelier than usual."], "caution": "Some of these results are doubtful; see the notes after them.", "structure": {"cell": {"a": 4.373, "c": 26.114}, "sites": [["Rb", "3a", 0, 0, 0], ["As", "3b", 0, 0, 0.5], ["Po", "6c", 0, 0, 0.2291]], "relaxed_in": "r²SCAN+rVV10", "starting_structure": "a guess, made by putting other elements into a structure that a learned potential had relaxed, and scaling its cell"}, "values": {"band_gap_eV": 0.39, "gap_type": "indirect", "valence_top_at": "near k = (0.09, 0.09, 0)", "conduction_bottom_at": "zone-boundary point k = (0, 0, 1.5)", "least_direct_gap_eV": 0.57, "least_direct_gap_at": "zone-boundary point k = (0, 0, 1.5)", "band_gap_with_spin_orbit_eV": 0.07, "gap_type_with_spin_orbit": "direct, or nearly so", "least_direct_gap_with_spin_orbit_eV": 0.07}, "ground_state": {"method": "r²SCAN+rVV10", "program": "dft", "energy_above_hull_meV_per_atom": 162, "band_gap_eV": 0.26, "band_gap_with_spin_orbit_eV": 0.0, "magnetic_order": "none"}, "notes_on_the_results": {"notes": ["In so narrow a gap the coupling may have inverted the bands, which this calculation doesn't check.", "The remaining notes are on the crystal's structure and ground state.", "Another structure of this formula, one built by analogy with a form of RbAsTe₂, in space group P-1, lies 47 meV per atom below the crystal."]}, "run_times": {"this_property": ["HSE06 single point with band energies, 2 runs (4 atoms, 100 k-points): 32 s (bands at 4 k-points) and 42 s (bands at 3 k-points) on 16 vCPUs (Intel Xeon).", "HSE06+SOC single point with band energies, 5 runs (4 atoms, 100 k-points): from 3.0 min to 5.4 min (both of those: bands at 3 k-points) on 16 vCPUs (Intel Xeon), summing to 23 min.", "Together these used 6.4 vCPU-hours."]}}